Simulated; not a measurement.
{"series": "Wet etching by water, helped by HF, with 3 further water molecules: MH–H with two M′H₃ groups", "what_changes": "the elements M and M′", "about": "These values are gathered from the members' own records, and the series may have further members that aren't given here. A pair of members is compared in the methods that have both. The methods disagree on it if two put it in opposite orders, each by more than any stated margin, and it's otherwise too close to tell if one is within that margin. Signs are counted likewise. A percentage is null where the mean size is within the margin. Agreement between methods doesn't show that they're right.", "quantities": [{"quantity": "the free-energy barrier at 25 °C, in kJ/mol, as the largest rise from the separate reactants, their complex or an intermediate", "methods_and_checks": ["Each cluster is a free molecule, whose name gives the bond that breaks after a dash, or as atoms 1 and 2 of its SMILES, and one step's rate isn't a film's etch rate. The functionals' values are def2-TZVPD single points by PySCF 2.15.1, in SMD water unless another continuum is named, on B3LYP-D4's structures, which a learned potential proposed, and with B3LYP-D4's vibrations. Any CCSD(T) is Psi4 1.11's DLPNO, with MP2's correction to the basis limit and ωB97M-V's solvation. The separate reactants are the cluster alone, and the etchant with its waters, each at 1 mol/L but for water, which is pure. Every method's barrier is along the path whose top is the lowest found by ωB97M-V, though it may start from a minimum beside that path, and every method's highest free energy is on that same path, which needn't be the lowest by the other methods. These calculations missed their check against measurements. ωB97M-V's barriers are 13 kJ/mol (17%) off on average for molecules in water, and order 49 of 53 clearly different pairs rightly, but its differences are about as far off as the measured ones are large. Against films' etch rates it's 27 kJ/mol (30%) off for Si, Ge and their compounds, and 44 (54%) too low for metals' oxides. It orders only 24 of 35 clear pairs of films rightly, and wrongly makes nitride faster than silica in dilute HF, and Ge slower than Si in H₂O₂.", "Water's own path also runs in such a bath, so a barrier above water's doesn't mean that this etchant slows the step."], "members": [{"member": "SiH(SiH₃)₂–H", "note": "Associative.", "ωB97M-V": 134.3, "PBE0-D3(BJ)": 128.6, "r²SCAN-D4": 127.0, "LC-ωPBE-D3(BJ)": 131.7, "CCSD(T)": 149.9, "ωB97M-V in C-PCM": 154.5}, {"member": "GeH(GeH₃)₂–H", "note": "Direct.", "ωB97M-V": 152.4, "PBE0-D3(BJ)": 151.9, "r²SCAN-D4": 142.3, "LC-ωPBE-D3(BJ)": 155.6, "ωB97M-V in C-PCM": 166.9}], "agreement": {"margin": 4.0, "all methods": {"on_each_member's_sign": {"agree": 2, "disagree": 0}, "on_each_pair's_order": {"agree": 1, "disagree": 0}}, "PBE0-D3(BJ) against ωB97M-V": {"on_each_member's_sign": {"agree": 2, "disagree": 0}, "on_each_pair's_order": {"agree": 1, "disagree": 0}, "mean_difference": -3.1, "mean_absolute_difference_as_percent_of_the_mean_size": 2.2, "mean_absolute_difference_in_changes_between_members_as_percent_of_their_mean_size": 28.7}, "r²SCAN-D4 against ωB97M-V": {"on_each_member's_sign": {"agree": 2, "disagree": 0}, "on_each_pair's_order": {"agree": 1, "disagree": 0}, "mean_difference": -8.7, "mean_absolute_difference_as_percent_of_the_mean_size": 6.1, "mean_absolute_difference_in_changes_between_members_as_percent_of_their_mean_size": 15.5}, "LC-ωPBE-D3(BJ) against ωB97M-V": {"on_each_member's_sign": {"agree": 2, "disagree": 0}, "on_each_pair's_order": {"agree": 1, "disagree": 0}, "mean_difference": 0.3, "mean_absolute_difference_as_percent_of_the_mean_size": 2.0, "mean_absolute_difference_in_changes_between_members_as_percent_of_their_mean_size": 32.0}, "ωB97M-V in C-PCM against ωB97M-V": {"on_each_member's_sign": {"agree": 2, "disagree": 0}, "on_each_pair's_order": {"agree": 1, "disagree": 0}, "mean_difference": 17.3, "mean_absolute_difference_as_percent_of_the_mean_size": 12.1, "mean_absolute_difference_in_changes_between_members_as_percent_of_their_mean_size": 31.5}}}, {"quantity": "the path's highest free energy above the separate reactants at 25 °C, in kJ/mol", "methods_and_checks": ["Each cluster is a free molecule, whose name gives the bond that breaks after a dash, or as atoms 1 and 2 of its SMILES, and one step's rate isn't a film's etch rate. The functionals' values are def2-TZVPD single points by PySCF 2.15.1, in SMD water unless another continuum is named, on B3LYP-D4's structures, which a learned potential proposed, and with B3LYP-D4's vibrations. Any CCSD(T) is Psi4 1.11's DLPNO, with MP2's correction to the basis limit and ωB97M-V's solvation. The separate reactants are the cluster alone, and the etchant with its waters, each at 1 mol/L but for water, which is pure. Every method's barrier is along the path whose top is the lowest found by ωB97M-V, though it may start from a minimum beside that path, and every method's highest free energy is on that same path, which needn't be the lowest by the other methods. These calculations missed their check against measurements. ωB97M-V's barriers are 13 kJ/mol (17%) off on average for molecules in water, and order 49 of 53 clearly different pairs rightly, but its differences are about as far off as the measured ones are large. Against films' etch rates it's 27 kJ/mol (30%) off for Si, Ge and their compounds, and 44 (54%) too low for metals' oxides. It orders only 24 of 35 clear pairs of films rightly, and wrongly makes nitride faster than silica in dilute HF, and Ge slower than Si in H₂O₂.", "Water's own path also runs in such a bath, so a barrier above water's doesn't mean that this etchant slows the step."], "members": [{"member": "SiH(SiH₃)₂–H", "ωB97M-V": 134.3, "PBE0-D3(BJ)": 128.6, "r²SCAN-D4": 127.0, "LC-ωPBE-D3(BJ)": 131.7, "CCSD(T)": 149.9, "ωB97M-V in C-PCM": 154.5}, {"member": "GeH(GeH₃)₂–H", "ωB97M-V": 152.4, "PBE0-D3(BJ)": 151.9, "r²SCAN-D4": 142.3, "LC-ωPBE-D3(BJ)": 155.6, "ωB97M-V in C-PCM": 166.9}], "agreement": {"margin": 4.0, "all methods": {"on_each_member's_sign": {"agree": 2, "disagree": 0}, "on_each_pair's_order": {"agree": 1, "disagree": 0}}, "PBE0-D3(BJ) against ωB97M-V": {"on_each_member's_sign": {"agree": 2, "disagree": 0}, "on_each_pair's_order": {"agree": 1, "disagree": 0}, "mean_difference": -3.1, "mean_absolute_difference_as_percent_of_the_mean_size": 2.2, "mean_absolute_difference_in_changes_between_members_as_percent_of_their_mean_size": 28.7}, "r²SCAN-D4 against ωB97M-V": {"on_each_member's_sign": {"agree": 2, "disagree": 0}, "on_each_pair's_order": {"agree": 1, "disagree": 0}, "mean_difference": -8.7, "mean_absolute_difference_as_percent_of_the_mean_size": 6.1, "mean_absolute_difference_in_changes_between_members_as_percent_of_their_mean_size": 15.5}, "LC-ωPBE-D3(BJ) against ωB97M-V": {"on_each_member's_sign": {"agree": 2, "disagree": 0}, "on_each_pair's_order": {"agree": 1, "disagree": 0}, "mean_difference": 0.3, "mean_absolute_difference_as_percent_of_the_mean_size": 2.0, "mean_absolute_difference_in_changes_between_members_as_percent_of_their_mean_size": 32.0}, "ωB97M-V in C-PCM against ωB97M-V": {"on_each_member's_sign": {"agree": 2, "disagree": 0}, "on_each_pair's_order": {"agree": 1, "disagree": 0}, "mean_difference": 17.3, "mean_absolute_difference_as_percent_of_the_mean_size": 12.1, "mean_absolute_difference_in_changes_between_members_as_percent_of_their_mean_size": 31.5}}}]}